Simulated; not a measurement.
{"material": "P6₃/mmc Ti(10-10) on P2₁/c CaTiSiO₅(100)", "family": "metals on semiconductors and insulators", "design": {"substrate": "CaTiSiO5", "film": "Ti", "fit": 1}, "method": "One abrupt interface between two stoichiometric slabs in vacuum, at 0 K, with the film strained to the substrate. Indices are on the axes of each space group's standard setting. Each crystal was relaxed beforehand in r²SCAN+rVV10 in VASP. The learned potential PET-MAD ranked its faces and endings, and with D3 chose the arrangement, and but for magnetic metals and some other magnets set the film's thinning and inner displacements and each slab's far face, which DFT holds as they are. r²SCAN+rVV10 in our DFT code (PAW, 480 eV, dipole correction) relaxed up to 6 Å on each side of the interface, and the same atoms of each slab alone, for up to three pairs of endings. The values are those of the pair with the highest work of separation less the cost of its two cuts, which is the potential's less what the bare slabs gain in DFT. Band edges are those of the unstrained bulk crystals in HSE06, plus any spin–orbit shift from r²SCAN in VASP, lined up by the atoms' potentials in each slab's middle, and followed to the interface along any field there.", "check_against_measurements": {"summary": "The barriers were compared with published measurements on 249 pairs, whatever face was measured and with a pair's two barriers related by its measured gap, and were 0.45 eV off for electrons and 0.53 for holes (root mean square), with the largest misses on wide gaps. Their differences between two substrates under one metal beat predicting none, though for electrons only narrowly without the gaps of over 5 eV, but those between two metals on one substrate didn't: they were 0.44 eV off against 0.38, though 70% of those measured at 0.2 eV or more had the right sign. The works were compared with those of 62 pairs, mostly from liquid drops on ceramics or glass and then raised by 28% (the median by which the solid metals' calculated surface energies exceed their liquids' measured surface tensions), and were 0.76 J/m² too high on average, most of all on nitrides, SiC and diamond, and their differences were worse than predicting none (1.04 against 0.54 J/m²). The dipole is unchecked. Where two metals' barriers were calculated to differ by 0.65 eV or more, the measured difference was typically a third of that, so a ranking of metals is the calculation's, and may not hold in real contacts. The 25 electron barriers that were calculated at 0.6 eV or less, with 1.5 eV or more for holes, were 0.5 eV too low on average. About a fifth of the library was added after this comparison: most of its magnets, ordered alloys and semimetals, every crystal of over 24 atoms, and those with Pr, Nd or a noble gas. Eleven electron barriers with those metals, seven of them Cr's, were then 0.77 eV off, or 0.43 without Cr on BN, which was 2.2 eV too low. Three more were stopped unfinished.", "properties": {"electron barrier": {"bar": "missed, with an error in a change of substrate of 0.63 eV, against a bar of 0.40 and 1.31 for predicting no change", "least_change_taken_as_resolved": "0.65 eV"}, "hole barrier": {"bar": "missed, with an error in a change of substrate of 0.80 eV, against a bar of 0.40 and 1.71 for predicting no change", "least_change_taken_as_resolved": "0.8 eV"}}, "failed": {"a barrier's change between two metals on one substrate": "an error of 0.44 eV, against a bar of 0.40 and 0.38 for predicting no change", "work of separation": "an error in a change of 1.04 J/m², against a bar of 0.45 and 0.54 for predicting no change"}}, "known_limit": "Against measurements of liquid metals on crystals with a gap, this method's works of separation did worse than predicting no change. They are those of ideal, clean faces, and can be many times the measured ones, above all on diamond, SiC and nitrides.", "warnings": ["Only those faces of CaTiSiO₅ that have small cells were tried, so it may have one of lower energy.", "Nothing tests how far the two crystals would react in time, or whether this interface could be grown. Other faces, endings or oxygen contents can give very different values."], "caution": "Some of these results are doubtful; see the notes after them.", "substrate": {"formula": "CaTiSiO5", "space_group": "P2_1/c", "lattice_lengths_A": [6.542, 8.702, 7.012], "face": "(100)", "cells_in_the_ending": 1, "outer_planes_before_relaxing": "O₂, O₂ at 0.5 Å, Ca₂Ti₂Si₂O₂ at 1.1 Å, O₂ at 1.7 Å", "on_the_relaxed_bare_face": "each element's outermost atom lies at a depth of 0.0 Å for O, 0.7 Å for Ca, 1.0 Å for Si and 1.0 Å for Ti", "hse06_gap_eV": 4.74, "r2scan_rvv10_gap_without_spin_orbit_coupling_eV": 3.5, "spin_orbit_coupling_included": false, "bare_ionisation_energy_eV": 8.17, "bare_electron_affinity_eV": 3.44}, "film": {"formula": "Ti", "space_group": "P6_3/mmc", "lattice_lengths_A": [2.93, 2.93, 4.638], "face": "(10-10)", "cells_in_the_ending": 1, "outer_planes_before_relaxing": "Ti, Ti at 0.8 Å, Ti at 2.5 Å", "note": "The lattice lengths are the unstrained crystal's, and the bare levels the strained film's.", "bare_work_function_eV": 3.96}, "fit": "9 cells of Ti(10-10) on 2 of CaTiSiO₅(100), with [1-210] along [010], in 122.0 Å² and 346 atoms; the film is strained by +0.8% and −1.0% in the plane and +0.5% along its normal", "values": {"electron_barrier_eV": 0.33, "hole_barrier_eV": 4.41, "work_of_separation_J_per_m2": 2.14, "shortest_distance_across_A": 1.92, "interface_dipole_eV": 0.19}, "standard_errors": {"electron_barrier_eV": 0.2, "hole_barrier_eV": 0.2, "interface_dipole_eV": 0.2}, "definitions": {"electron_barrier_eV": "The substrate's conduction edge less the Fermi level.", "hole_barrier_eV": "The Fermi level less the substrate's valence edge.", "work_of_separation_J_per_m2": "The energy to part the interface into two relaxed slabs, with the film still strained.", "shortest_distance_across_A": "The shortest distance between an atom of the substrate and one of the film.", "interface_dipole_eV": "How far joining raises the film's levels against the substrate's, from where a common vacuum level puts them.", "standard_errors": "Rough allowances for tied endings, a field in a slab, charge in r²SCAN's bands or a semimetal's gap on the k-mesh. They aren't statistical, and leave out the method's own error."}, "search": ["the learned potential PET-MAD, with D3's dispersion, relaxed 32 placings of 2 pairs of endings, and has a work of separation of 2.40 J/m² for this one", "CaTiSiO₅ ends, before relaxing and in one cell of its face, in O₂, O₂ at 0.5 Å, Ca₂Ti₂Si₂O₂ at 1.1 Å, O₂ at 1.7 Å", "Ti ends, before relaxing and in one cell of its face, in Ti, Ti at 0.8 Å, Ti at 2.5 Å"], "other_endings": ["in the same DFT with CaTiSiO₅ ending in another arrangement of the same planes, which ranks 0.00 J/m² behind: electron barrier 0.33 eV, hole barrier 4.40 eV, dipole +0.17 eV and work of separation 2.14 J/m², with a bare ionisation energy of 8.19 eV for CaTiSiO₅ and Ti–O nearest across (its joined cell's furthest atom, of Ti, moved 0.84 Å; less sure, for charge in r²SCAN's own bands)", "another pair of endings ties with the first, in this ranking or in the potential's alone, so its values could have come first"], "bonding": "shortest distance across 1.92 Å (Ti–O, the film's atom first); contacts within 1.17 times their covalent radii and 0.7 Å of both atoms' shortest: Ti–O 18.0 per nm² at 1.92–2.53 Å, Ti–Ti 3.3 per nm² at 2.63–2.83 Å, Ti–Si 0.8 per nm² at 2.75 Å, Ti–Ca 0.8 per nm² at 3.47 Å", "structure": {"cell_A": [[0.0, 8.702, 0.0], [-14.024, 0.0, 0.0], [0.0, 0.0, 50.4]], "symbols": "O O O O O O Ca Ca Ti Ti Si Si O O O O O O O O Si Si Ti Ti Ca Ca O O O O O O O O O O O O Ca Ca Ti Ti Si Si O O O O O O O O Si Si Ca Ca Ti Ti O O O O O O O O O O O O Ca Ca Ti Ti Si Si O O O O O O O O Si Si Ca Ca Ti Ti O O O O O O O O O O O O Ca Ca Ti Ti Si Si O O O O O O O O Si Si Ca Ca Ti Ti O O O O O O O O O O O O Ca Ca Ti Ti Si Si O O O O O O O O Si Si Ti Ti Ca Ca O O O O O O O O O O O O Ca Ca Ti Ti Si Si O O O O O O O O Si Si Ca Ca Ti Ti O O O O O O O O O O O O Ca Ca Ti Ti Si Si O O O O O O O O Si Si Ca Ca Ti Ti O O O O O O O O O O O O Ca Ca Ti Ti Si Si O O O O O O O O Si Si Ca Ca Ti Ti O O O O O O Ti Ti Ti Ti Ti Ti Ti Ti Ti Ti Ti Ti Ti Ti Ti Ti Ti Ti Ti Ti Ti Ti Ti Ti Ti Ti Ti Ti Ti Ti Ti Ti Ti Ti Ti Ti Ti Ti Ti Ti Ti Ti Ti Ti Ti Ti Ti Ti Ti Ti Ti Ti Ti Ti Ti Ti Ti Ti Ti Ti Ti Ti Ti Ti Ti Ti Ti Ti Ti Ti Ti Ti Ti Ti Ti Ti Ti Ti Ti Ti Ti Ti Ti Ti Ti Ti Ti Ti Ti Ti", "substrate_atoms": 256, "positions_from_the_learned_potential_A": [[-3.3, 2.79, 7.68], [-6.81, 1.56, 7.68], [-4.65, 8.45, 8.11], [-1.14, 4.6, 8.11], [-2.34, 7.09, 8.22], [-5.85, 5.97, 8.22], [-5.7, 3.52, 8.39], [-2.19, 0.83, 8.39], [-4.19, 6.72, 8.73], [-0.68, 6.34, 8.73], [-2.48, 3.77, 8.63], [-5.99, 0.58, 8.63], [-0.06, 8.19, 9.23], [-3.56, 4.87, 9.22], [-1.84, 2.78, 9.79], [-5.34, 1.57, 9.78], [-0.87, 5.95, 10.52], [-4.38, 7.11, 10.52], [-2.52, 0.31, 10.95], [-6.03, 4.04, 10.95], [-0.21, 4.91, 11.63], [-3.72, 8.15, 11.63], [-5.49, 2.19, 11.57], [-1.98, 2.16, 11.57], [-3.73, 5.02, 11.63], [-0.23, 8.03, 11.63], [-0.25, 1.56, 11.66], [-3.76, 2.79, 11.66], [-4.94, 0.33, 12.23], [-1.43, 4.02, 12.24], [-6.6, 5.95, 12.71], [-3.09, 7.1, 12.71], [-5.72, 2.75, 13.5], [-2.22, 1.6, 13.5], [-0.36, 8.37, 13.99], [-3.86, 4.68, 13.99], [-5.06, 7.15, 14.6], [-1.55, 5.91, 14.6], [-1.54, 3.65, 14.6], [-5.05, 0.7, 14.6], [-6.81, 6.53, 14.6], [-3.3, 6.52, 14.6], [-5.06, 3.76, 14.61], [-1.56, 0.59, 14.61], [-2.76, 8.37, 15.23], [-6.26, 4.68, 15.23], [-4.41, 2.75, 15.72], [-0.9, 1.6, 15.72], [-3.52, 5.95, 16.49], [-0.02, 7.1, 16.49], [-5.18, 0.33, 16.98], [-1.67, 4.02, 16.98], [-2.87, 4.95, 17.6], [-6.38, 8.11, 17.6], [-6.39, 5.05, 17.6], [-2.89, 8.0, 17.6], [-1.12, 2.17, 17.6], [-4.63, 2.18, 17.6], [-2.87, 1.56, 17.61], [-6.38, 2.79, 17.61], [-0.56, 0.33, 18.22], [-4.07, 4.02, 18.22], [-2.21, 5.95, 18.71], [-5.72, 7.1, 18.71], [-1.33, 2.75, 19.5], [-4.84, 1.6, 19.5], [-2.98, 8.37, 19.98], [-6.48, 4.68, 19.98], [-0.67, 7.15, 20.59], [-4.17, 5.91, 20.59], [-4.16, 3.65, 20.6], [-0.66, 0.7, 20.6], [-2.42, 6.53, 20.6], [-5.92, 6.52, 20.6], [-0.67, 3.76, 20.6], [-4.18, 0.59, 20.6], [-5.38, 8.37, 21.22], [-1.87, 4.68, 21.22], [-0.02, 2.75, 21.71], [-3.52, 1.6, 21.71], [-6.14, 5.95, 22.49], [-2.64, 7.1, 22.49], [-0.79, 0.33, 22.98], [-4.29, 4.02, 22.98], [-5.49, 4.95, 23.59], [-1.98, 8.11, 23.59], [-2.0, 5.05, 23.6], [-5.51, 8.0, 23.6], [-3.75, 2.17, 23.6], [-0.24, 2.18, 23.6], [-5.49, 1.56, 23.6], [-1.99, 2.79, 23.6], [-3.18, 0.33, 24.21], [-6.69, 4.02, 24.21], [-4.83, 5.95, 24.7], [-1.32, 7.1, 24.7], [-3.92, 2.73, 25.54], [-0.46, 1.59, 25.53], [-5.62, 8.38, 25.95], [-2.09, 4.71, 26.01], [-3.31, 7.13, 26.75], [-6.78, 5.89, 26.63], [-6.7, 3.59, 26.65], [-3.21, 0.74, 26.56], [-5.09, 6.58, 26.47], [-1.54, 6.55, 26.57], [-3.28, 3.76, 26.62], [-6.8, 0.64, 26.62], [-1.02, 8.39, 27.27], [-4.52, 4.69, 27.16], [-2.63, 2.85, 27.8], [-6.24, 1.48, 27.87], [-1.62, 6.04, 28.55], [-5.49, 7.29, 28.48], [-3.42, 0.51, 28.91], [-6.82, 4.08, 29.1], [-1.14, 4.97, 29.64], [-4.58, 8.21, 29.46], [-4.66, 5.12, 29.34], [-1.46, 8.05, 29.66], [-6.47, 2.35, 30.33], [-2.81, 2.28, 29.76], [-1.1, 1.76, 30.5], [-4.57, 2.79, 30.27], [-5.59, 0.29, 30.52], [-2.46, 4.21, 30.25], [-0.51, 5.76, 30.96], [-3.7, 7.06, 30.23], [-10.32, 2.79, 7.68], [-13.83, 1.56, 7.68], [-11.66, 8.45, 8.11], [-8.15, 4.6, 8.11], [-9.35, 7.09, 8.22], [-12.86, 5.97, 8.22], [-12.71, 3.52, 8.39], [-9.2, 0.83, 8.39], [-11.2, 6.72, 8.73], [-7.69, 6.34, 8.73], [-9.49, 3.77, 8.63], [-13.0, 0.58, 8.63], [-7.07, 8.19, 9.23], [-10.57, 4.87, 9.22], [-8.85, 2.78, 9.79], [-12.36, 1.57, 9.78], [-7.89, 5.95, 10.52], [-11.39, 7.11, 10.52], [-9.54, 0.31, 10.95], [-13.04, 4.04, 10.95], [-7.22, 4.91, 11.63], [-10.73, 8.15, 11.63], [-12.5, 2.19, 11.57], [-9.0, 2.16, 11.57], [-10.74, 5.02, 11.63], [-7.24, 8.03, 11.63], [-7.26, 1.56, 11.66], [-10.77, 2.79, 11.66], [-11.95, 0.33, 12.23], [-8.44, 4.02, 12.24], [-13.61, 5.95, 12.71], [-10.11, 7.1, 12.71], [-12.73, 2.75, 13.5], [-9.23, 1.6, 13.5], [-7.37, 8.37, 13.99], [-10.87, 4.68, 13.99], [-12.07, 7.15, 14.6], [-8.57, 5.91, 14.6], [-8.55, 3.65, 14.6], [-12.06, 0.7, 14.6], [-13.82, 6.53, 14.6], [-10.31, 6.52, 14.6], [-12.07, 3.76, 14.61], [-8.57, 0.59, 14.61], [-9.77, 8.37, 15.23], [-13.27, 4.68, 15.23], [-11.42, 2.75, 15.72], [-7.91, 1.6, 15.72], [-10.54, 5.95, 16.49], [-7.03, 7.1, 16.49], [-12.19, 0.33, 16.98], [-8.68, 4.02, 16.98], [-9.88, 4.95, 17.6], [-13.39, 8.11, 17.6], [-13.4, 5.05, 17.6], [-9.9, 8.0, 17.6], [-8.14, 2.17, 17.6], [-11.64, 2.18, 17.6], [-9.88, 1.56, 17.61], [-13.39, 2.79, 17.61], [-7.58, 0.33, 18.22], [-11.08, 4.02, 18.22], [-9.22, 5.95, 18.71], [-12.73, 7.1, 18.71], [-8.34, 2.75, 19.5], [-11.85, 1.6, 19.5], [-9.99, 8.37, 19.98], [-13.5, 4.68, 19.98], [-7.68, 7.15, 20.59], [-11.19, 5.91, 20.59], [-11.17, 3.65, 20.6], [-7.67, 0.7, 20.6], [-9.43, 6.53, 20.6], [-12.93, 6.52, 20.6], [-7.68, 3.76, 20.6], [-11.19, 0.59, 20.6], [-12.39, 8.37, 21.22], [-8.88, 4.68, 21.22], [-7.03, 2.75, 21.71], [-10.54, 1.6, 21.71], [-13.16, 5.95, 22.49], [-9.65, 7.1, 22.49], [-7.8, 0.33, 22.98], [-11.3, 4.02, 22.98], [-12.5, 4.95, 23.59], [-9.0, 8.11, 23.59], [-9.01, 5.05, 23.6], [-12.52, 8.0, 23.6], [-10.76, 2.17, 23.6], [-7.25, 2.18, 23.6], [-12.51, 1.56, 23.6], [-9.0, 2.79, 23.6], [-10.2, 0.33, 24.21], [-13.7, 4.02, 24.21], [-11.84, 5.95, 24.7], [-8.34, 7.1, 24.7], [-10.99, 2.72, 25.5], [-7.4, 1.67, 25.52], [-12.61, 8.35, 26.1], [-9.1, 4.66, 26.06], [-10.31, 7.08, 26.63], [-13.82, 5.91, 26.63], [-13.82, 3.64, 26.58], [-10.34, 0.64, 26.57], [-12.05, 6.47, 26.59], [-8.55, 6.53, 26.52], [-10.31, 3.69, 26.6], [-13.83, 0.6, 26.65], [-8.06, 8.39, 27.09], [-11.53, 4.61, 27.23], [-9.73, 2.64, 27.7], [-13.26, 1.61, 27.79], [-8.61, 6.14, 28.52], [-12.17, 6.89, 28.61], [-10.61, 0.29, 29.05], [-13.97, 4.01, 29.09], [-8.1, 4.98, 29.49], [-11.76, 8.04, 29.67], [-11.53, 4.94, 29.55], [-7.61, 8.09, 29.31], [-13.41, 2.2, 29.67], [-9.91, 2.06, 29.59], [-8.2, 1.43, 30.07], [-11.64, 2.69, 30.07], [-13.16, 0.09, 30.13], [-9.36, 4.04, 29.9], [-7.83, 5.74, 30.95], [-11.35, 7.24, 31.12], [-11.21, 8.44, 42.72], [-13.54, 6.98, 41.9], [-11.21, 7.0, 40.34], [-13.55, 5.54, 39.48], [-11.2, 8.45, 37.82], [-13.54, 6.99, 36.94], [-11.14, 7.03, 35.13], [-13.58, 5.65, 34.49], [-11.07, 8.68, 32.76], [-13.3, 7.06, 32.01], [-6.54, 8.44, 42.72], [-8.87, 6.98, 41.9], [-6.53, 7.0, 40.34], [-8.87, 5.54, 39.48], [-6.52, 8.45, 37.82], [-8.86, 6.99, 36.94], [-6.54, 6.99, 35.14], [-8.74, 5.46, 34.42], [-6.46, 8.49, 32.67], [-8.76, 7.0, 32.27], [-1.86, 8.44, 42.72], [-4.19, 6.98, 41.9], [-1.86, 7.0, 40.34], [-4.2, 5.54, 39.48], [-1.85, 8.45, 37.82], [-4.19, 6.99, 36.94], [-1.93, 6.99, 35.34], [-4.2, 5.46, 34.41], [-1.97, 8.55, 33.03], [-4.06, 6.93, 32.09], [-11.21, 2.64, 42.72], [-13.54, 1.18, 41.9], [-11.21, 1.2, 40.34], [-13.55, 8.44, 39.48], [-11.2, 2.65, 37.82], [-13.54, 1.19, 36.94], [-11.23, 1.15, 35.3], [-13.52, 8.39, 34.44], [-11.38, 2.63, 32.09], [-13.65, 1.05, 32.03], [-6.54, 2.64, 42.72], [-8.87, 1.18, 41.9], [-6.53, 1.2, 40.34], [-8.87, 8.44, 39.48], [-6.52, 2.65, 37.82], [-8.86, 1.19, 36.94], [-6.54, 1.2, 35.29], [-8.82, 8.53, 34.47], [-6.66, 2.78, 33.03], [-8.69, 1.26, 32.01], [-1.86, 2.64, 42.72], [-4.19, 1.18, 41.9], [-1.86, 1.2, 40.34], [-4.2, 8.44, 39.48], [-1.85, 2.65, 37.82], [-4.19, 1.19, 36.94], [-1.81, 1.24, 35.29], [-4.26, 8.47, 34.48], [-1.8, 2.56, 32.47], [-4.35, 1.31, 31.95], [-11.21, 5.54, 42.72], [-13.54, 4.08, 41.9], [-11.21, 4.1, 40.34], [-13.55, 2.64, 39.48], [-11.2, 5.55, 37.82], [-13.54, 4.09, 36.94], [-11.24, 4.18, 35.27], [-13.43, 2.59, 34.35], [-11.16, 5.47, 32.85], [-13.61, 4.27, 32.29], [-6.54, 5.54, 42.72], [-8.87, 4.08, 41.9], [-6.53, 4.1, 40.34], [-8.87, 2.64, 39.48], [-6.52, 5.55, 37.82], [-8.86, 4.09, 36.94], [-6.51, 4.06, 35.38], [-9.18, 2.67, 34.38], [-6.43, 5.48, 32.5], [-8.98, 4.07, 31.92], [-1.86, 5.54, 42.72], [-4.19, 4.08, 41.9], [-1.86, 4.1, 40.34], [-4.2, 2.64, 39.48], [-1.85, 5.55, 37.82], [-4.19, 4.09, 36.94], [-1.79, 4.08, 35.09], [-4.12, 2.59, 34.42], [-1.78, 5.75, 32.73], [-4.09, 3.94, 31.98]], "relaxed_positions_A": [[-3.3, 2.79, 7.68], [-6.81, 1.56, 7.68], [-4.65, 8.45, 8.11], [-1.14, 4.6, 8.11], [-2.34, 7.09, 8.22], [-5.85, 5.97, 8.22], [-5.7, 3.52, 8.39], [-2.19, 0.83, 8.39], [-4.19, 6.72, 8.73], [-0.68, 6.34, 8.73], [-2.48, 3.77, 8.63], [-5.99, 0.58, 8.63], [-0.06, 8.19, 9.23], [-3.56, 4.87, 9.22], [-1.84, 2.78, 9.79], [-5.34, 1.57, 9.78], [-0.87, 5.95, 10.52], [-4.38, 7.11, 10.52], [-2.52, 0.31, 10.95], [-6.03, 4.04, 10.95], [-0.21, 4.91, 11.63], [-3.72, 8.15, 11.63], [-5.49, 2.19, 11.57], [-1.98, 2.16, 11.57], [-3.73, 5.02, 11.63], [-0.23, 8.03, 11.63], [-0.25, 1.56, 11.66], [-3.76, 2.79, 11.66], [-4.94, 0.33, 12.23], [-1.43, 4.02, 12.24], [-6.6, 5.95, 12.71], [-3.09, 7.1, 12.71], [-5.72, 2.75, 13.5], [-2.22, 1.6, 13.5], [-0.36, 8.37, 13.99], [-3.86, 4.68, 13.99], [-5.06, 7.15, 14.6], [-1.55, 5.91, 14.6], [-1.54, 3.65, 14.6], [-5.05, 0.7, 14.6], [-6.81, 6.53, 14.6], [-3.3, 6.52, 14.6], [-5.06, 3.76, 14.61], [-1.56, 0.59, 14.61], [-2.76, 8.37, 15.23], [-6.26, 4.68, 15.23], [-4.41, 2.75, 15.72], [-0.9, 1.6, 15.72], [-3.52, 5.95, 16.49], [-0.02, 7.1, 16.49], [-5.18, 0.33, 16.98], [-1.67, 4.02, 16.98], [-2.87, 4.95, 17.6], [-6.38, 8.11, 17.6], [-6.39, 5.05, 17.6], [-2.89, 8.0, 17.6], [-1.12, 2.17, 17.6], [-4.63, 2.18, 17.6], [-2.87, 1.56, 17.61], [-6.38, 2.79, 17.61], [-0.56, 0.33, 18.22], [-4.07, 4.02, 18.22], [-2.21, 5.95, 18.71], [-5.72, 7.1, 18.71], [-1.33, 2.75, 19.5], [-4.84, 1.6, 19.5], [-2.98, 8.37, 19.98], [-6.48, 4.68, 19.98], [-0.67, 7.15, 20.59], [-4.17, 5.91, 20.59], [-4.16, 3.65, 20.6], [-0.66, 0.7, 20.6], [-2.42, 6.53, 20.6], [-5.92, 6.52, 20.6], [-0.67, 3.76, 20.6], [-4.18, 0.59, 20.6], [-5.38, 8.37, 21.22], [-1.87, 4.68, 21.22], [-0.02, 2.75, 21.71], [-3.52, 1.6, 21.71], [-6.14, 5.95, 22.49], [-2.64, 7.1, 22.49], [-0.79, 0.33, 22.98], [-4.29, 4.02, 22.98], [-5.49, 4.95, 23.59], [-1.98, 8.11, 23.59], [-2.0, 5.05, 23.6], [-5.51, 8.0, 23.6], [-3.75, 2.17, 23.6], [-0.24, 2.18, 23.6], [-5.49, 1.56, 23.6], [-1.99, 2.79, 23.6], [-3.18, 0.33, 24.21], [-6.69, 4.02, 24.21], [-4.83, 5.95, 24.7], [-1.32, 7.1, 24.7], [-3.92, 2.73, 25.51], [-0.44, 1.59, 25.51], [-5.63, 8.39, 25.95], [-2.1, 4.71, 26.0], [-3.32, 7.14, 26.73], [-6.79, 5.87, 26.62], [-6.72, 3.6, 26.66], [-3.21, 0.74, 26.56], [-5.08, 6.59, 26.5], [-1.52, 6.55, 26.58], [-3.27, 3.75, 26.61], [-6.81, 0.64, 26.63], [-1.03, 8.41, 27.25], [-4.51, 4.67, 27.17], [-2.6, 2.79, 27.75], [-6.27, 1.49, 27.88], [-1.56, 6.08, 28.53], [-5.49, 7.29, 28.47], [-3.44, 0.52, 28.87], [-6.85, 4.06, 29.08], [-1.21, 4.97, 29.61], [-4.58, 8.22, 29.45], [-4.74, 5.12, 29.34], [-1.51, 8.05, 29.65], [-6.49, 2.31, 30.27], [-2.84, 2.28, 29.78], [-1.09, 1.87, 30.58], [-4.6, 2.8, 30.29], [-5.61, 0.31, 30.48], [-2.62, 4.28, 30.05], [-0.62, 5.7, 30.98], [-3.7, 7.08, 30.24], [-10.32, 2.79, 7.68], [-13.83, 1.56, 7.68], [-11.66, 8.45, 8.11], [-8.15, 4.6, 8.11], [-9.35, 7.09, 8.22], [-12.86, 5.97, 8.22], [-12.71, 3.52, 8.39], [-9.2, 0.83, 8.39], [-11.2, 6.72, 8.73], [-7.69, 6.34, 8.73], [-9.49, 3.77, 8.63], [-13.0, 0.58, 8.63], [-7.07, 8.19, 9.23], [-10.57, 4.87, 9.22], [-8.85, 2.78, 9.79], [-12.36, 1.57, 9.78], [-7.89, 5.95, 10.52], [-11.39, 7.11, 10.52], [-9.54, 0.31, 10.95], [-13.04, 4.04, 10.95], [-7.22, 4.91, 11.63], [-10.73, 8.15, 11.63], [-12.5, 2.19, 11.57], [-9.0, 2.16, 11.57], [-10.74, 5.02, 11.63], [-7.24, 8.03, 11.63], [-7.26, 1.56, 11.66], [-10.77, 2.79, 11.66], [-11.95, 0.33, 12.23], [-8.44, 4.02, 12.24], [-13.61, 5.95, 12.71], [-10.11, 7.1, 12.71], [-12.73, 2.75, 13.5], [-9.23, 1.6, 13.5], [-7.37, 8.37, 13.99], [-10.87, 4.68, 13.99], [-12.07, 7.15, 14.6], [-8.57, 5.91, 14.6], [-8.55, 3.65, 14.6], [-12.06, 0.7, 14.6], [-13.82, 6.53, 14.6], [-10.31, 6.52, 14.6], [-12.07, 3.76, 14.61], [-8.57, 0.59, 14.61], [-9.77, 8.37, 15.23], [-13.27, 4.68, 15.23], [-11.42, 2.75, 15.72], [-7.91, 1.6, 15.72], [-10.54, 5.95, 16.49], [-7.03, 7.1, 16.49], [-12.19, 0.33, 16.98], [-8.68, 4.02, 16.98], [-9.88, 4.95, 17.6], [-13.39, 8.11, 17.6], [-13.4, 5.05, 17.6], [-9.9, 8.0, 17.6], [-8.14, 2.17, 17.6], [-11.64, 2.18, 17.6], [-9.88, 1.56, 17.61], [-13.39, 2.79, 17.61], [-7.58, 0.33, 18.22], [-11.08, 4.02, 18.22], [-9.22, 5.95, 18.71], [-12.73, 7.1, 18.71], [-8.34, 2.75, 19.5], [-11.85, 1.6, 19.5], [-9.99, 8.37, 19.98], [-13.5, 4.68, 19.98], [-7.68, 7.15, 20.59], [-11.19, 5.91, 20.59], [-11.17, 3.65, 20.6], [-7.67, 0.7, 20.6], [-9.43, 6.53, 20.6], [-12.93, 6.52, 20.6], [-7.68, 3.76, 20.6], [-11.19, 0.59, 20.6], [-12.39, 8.37, 21.22], [-8.88, 4.68, 21.22], [-7.03, 2.75, 21.71], [-10.54, 1.6, 21.71], [-13.16, 5.95, 22.49], [-9.65, 7.1, 22.49], [-7.8, 0.33, 22.98], [-11.3, 4.02, 22.98], [-12.5, 4.95, 23.59], [-9.0, 8.11, 23.59], [-9.01, 5.05, 23.6], [-12.52, 8.0, 23.6], [-10.76, 2.17, 23.6], [-7.25, 2.18, 23.6], [-12.51, 1.56, 23.6], [-9.0, 2.79, 23.6], [-10.2, 0.33, 24.21], [-13.7, 4.02, 24.21], [-11.84, 5.95, 24.7], [-8.34, 7.1, 24.7], [-10.98, 2.71, 25.48], [-7.41, 1.66, 25.51], [-12.62, 8.35, 26.07], [-9.11, 4.65, 26.04], [-10.31, 7.08, 26.61], [-13.82, 5.89, 26.57], [-13.87, 3.64, 26.61], [-10.36, 0.63, 26.58], [-12.06, 6.46, 26.6], [-8.55, 6.52, 26.55], [-10.31, 3.69, 26.6], [-13.83, 0.59, 26.63], [-8.07, 8.39, 27.11], [-11.53, 4.59, 27.24], [-9.73, 2.63, 27.7], [-13.25, 1.61, 27.77], [-8.64, 6.12, 28.54], [-12.21, 6.88, 28.59], [-10.71, 0.31, 29.0], [-14.02, 3.98, 29.16], [-8.11, 4.97, 29.53], [-11.82, 8.03, 29.65], [-11.48, 4.98, 29.57], [-7.62, 8.06, 29.34], [-13.4, 2.14, 29.68], [-9.97, 2.06, 29.59], [-8.26, 1.41, 30.08], [-11.66, 2.76, 30.07], [-13.25, 0.03, 30.12], [-9.37, 4.02, 29.94], [-7.82, 5.72, 30.97], [-11.41, 7.2, 31.07], [-11.25, 8.45, 42.78], [-13.58, 6.99, 41.95], [-11.25, 7.01, 40.39], [-13.58, 5.56, 39.53], [-11.24, 8.46, 37.87], [-13.58, 7.01, 36.99], [-11.19, 7.02, 35.24], [-13.58, 5.64, 34.5], [-11.13, 8.56, 32.78], [-13.34, 6.99, 31.93], [-6.57, 8.45, 42.78], [-8.91, 6.99, 41.95], [-6.57, 7.01, 40.39], [-8.91, 5.56, 39.53], [-6.56, 8.46, 37.87], [-8.9, 7.01, 36.99], [-6.59, 7.0, 35.2], [-8.83, 5.48, 34.47], [-6.48, 8.54, 32.69], [-8.6, 7.01, 32.36], [-1.9, 8.45, 42.78], [-4.23, 6.99, 41.95], [-1.9, 7.01, 40.39], [-4.23, 5.56, 39.53], [-1.89, 8.46, 37.87], [-4.23, 7.01, 36.99], [-1.96, 7.0, 35.41], [-4.25, 5.5, 34.49], [-1.97, 8.42, 33.07], [-4.09, 6.89, 32.12], [-11.25, 2.65, 42.78], [-13.58, 1.19, 41.95], [-11.25, 1.21, 40.39], [-13.58, 8.46, 39.53], [-11.24, 2.66, 37.87], [-13.58, 1.21, 36.99], [-11.26, 1.16, 35.31], [-13.56, 8.4, 34.47], [-11.4, 2.59, 32.1], [-13.67, 0.99, 32.02], [-6.57, 2.65, 42.78], [-8.91, 1.19, 41.95], [-6.57, 1.21, 40.39], [-8.91, 8.46, 39.53], [-6.56, 2.66, 37.87], [-8.9, 1.21, 36.99], [-6.58, 1.24, 35.35], [-8.85, 8.54, 34.5], [-6.67, 2.71, 33.02], [-8.76, 1.24, 32.01], [-1.9, 2.65, 42.78], [-4.23, 1.19, 41.95], [-1.9, 1.21, 40.39], [-4.23, 8.46, 39.53], [-1.89, 2.66, 37.87], [-4.23, 1.21, 36.99], [-1.85, 1.22, 35.35], [-4.28, 8.51, 34.51], [-1.88, 2.33, 32.59], [-4.4, 1.39, 31.94], [-11.25, 5.55, 42.78], [-13.58, 4.09, 41.95], [-11.25, 4.11, 40.39], [-13.58, 2.65, 39.53], [-11.24, 5.56, 37.87], [-13.58, 4.11, 36.99], [-11.27, 4.16, 35.32], [-13.43, 2.62, 34.35], [-11.22, 5.44, 32.88], [-13.75, 4.23, 32.22], [-6.57, 5.55, 42.78], [-8.91, 4.09, 41.95], [-6.57, 4.11, 40.39], [-8.91, 2.65, 39.53], [-6.56, 5.56, 37.87], [-8.9, 4.11, 36.99], [-6.56, 4.07, 35.39], [-9.12, 2.67, 34.45], [-6.42, 5.43, 32.6], [-8.96, 4.07, 31.98], [-1.9, 5.55, 42.78], [-4.23, 4.09, 41.95], [-1.9, 4.11, 40.39], [-4.23, 2.65, 39.53], [-1.89, 5.56, 37.87], [-4.23, 4.11, 36.99], [-1.83, 4.09, 35.17], [-4.17, 2.66, 34.48], [-1.78, 5.76, 32.85], [-3.87, 4.01, 31.96]], "largest_force_eV_per_A": 0.076}, "notes_on_the_results": {"warnings": ["The Fermi level has reached r²SCAN's own conduction band, whose carriers hold it back, so the barriers are less sure. The edges are read just behind the relaxed atoms."]}, "run_times": ["structure search with the learned potential PET-MAD and D3 (346 atoms): 1,286 s on 16 vCPUs (AMD EPYC).", "r²SCAN+rVV10 potentials and edges of a bulk crystal in our DFT code (32 atoms): 12 s on 16 vCPUs (AMD EPYC).", "HSE06 band edges of a bulk crystal in our DFT code (32 atoms): 13 s on 60 vCPUs (AMD EPYC).", "r²SCAN+rVV10 relaxation of a slab in our DFT code, 5 runs (90 to 346 atoms): 49 to 4,038 s each on 16 vCPUs (AMD EPYC, Intel Xeon).", "r²SCAN+rVV10 single point of a slab in our DFT code, 2 runs (346 atoms): 747 to 1,178 s each on 60 vCPUs (Intel Xeon).", "r²SCAN+rVV10 single point of a slab in our DFT code, 3 runs (90 to 256 atoms): 31 to 360 s each on 16 vCPUs (AMD EPYC)."]}